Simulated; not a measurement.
{"formula": "Ga2SiO4F2", "space_group": "Pnma", "property": "orbital make-up of the electronic states", "method": {"name": "r²SCAN, with Löwdin's projections of the states", "program": "our DFT code", "known_error": "In our tests on 61 crystals, our DFT code and VASP agreed within 0.05 eV on a centre and 1 point on a share nine times in ten, but another choice of orbitals often changes a share by 10 to 60% of itself, and typically moves a centre by 0.1 eV, or by 0.3 for an early metal's d and 0.7 for a metal's p."}, "notes": ["Our DFT code projects the states on free atoms' orbitals, made orthogonal by Löwdin's method, and our own script averages over energy, so counts and shares are approximate.", "A shell's centre is the mean energy of the middle 80% of its filled states, over all its element's atoms, and its marks are the means around their 10% and 90% points. Its count includes its share of the bonds, so a formally empty shell has one too.", "What a shell has below the lowest energy that is counted, as in the 2s bands of N, O and F, is left out, so its count can be short.", "Energies are from the valence-band top, and states are counted down to −12 eV, or −17 for Ga 4s. A shell may have gaps between its marks, so its centre is a mean and needn't be a level. Weight in a distant band can pull a mark far out, and the centre too.", "The shares of the highest filled and the lowest empty state are means over any states that are degenerate with them. Those within 0.3 eV can differ, since a flatter band nearby can outweigh that state.", "The remaining notes are on the crystal's structure and ground state.", "The gap in r²SCAN is typically 20 to 30% too narrow, by our tests."], "caution": "Some of these results are doubtful; see the notes after them.", "values": {"filled_shells": {"Ga 4s": {"electrons_per_atom": 0.5, "centre_eV": -6.35, "lower_mark_eV": -7.7, "upper_mark_eV": -3.4}, "Ga 4p": {"electrons_per_atom": 0.7, "centre_eV": -4.27, "lower_mark_eV": -6.4, "upper_mark_eV": -1.9}, "Si 3p": {"electrons_per_atom": 0.9, "centre_eV": -4.08, "lower_mark_eV": -6.3, "upper_mark_eV": -1.9}, "O 2p": {"electrons_per_atom": 5.0, "centre_eV": -2.53, "lower_mark_eV": -6.1, "upper_mark_eV": -0.5}, "F 2p": {"electrons_per_atom": 5.5, "centre_eV": -3.25, "lower_mark_eV": -5.8, "upper_mark_eV": -1.5}}, "shares_within_0.3_eV_of_the_valence_band_top_percent": {"O 2p": 94, "F 2p": 3, "the rest": 1}, "shares_within_0.3_eV_of_the_conduction_band_bottom_percent": {"Ga 4s": 49, "O 2p": 3, "Ga 4p": 2, "F 2p": 2, "the rest": 42}, "shares_of_the_highest_filled_state_percent": {"O 2p": 94, "F 2p": 4, "the rest": 1}, "shares_of_the_lowest_empty_state_percent": {"Ga 4s": 52, "F 2p": 2, "O 2p": 2, "the rest": 44}}, "structure": {"cell": {"a": 9.043, "b": 8.64, "c": 4.748}, "sites": [["Ga", "8d", 0.1287, 0.0843, 0.0992], ["Si", "4c", 0.4388, 0.25, 0.8965], ["O", "4c", 0.0269, 0.25, 0.3008], ["O", "4c", 0.2593, 0.25, 0.9556], ["O", "8d", 0.0111, 0.5954, 0.2172], ["F", "8d", 0.2483, 0.5648, 0.918]], "relaxed_in": "r²SCAN", "starting_structure": "a guess, made by putting other elements into another crystal's structure, and relaxing or resizing it with learned potentials"}, "ground_state": {"method": "r²SCAN", "program": "our DFT code", "energy_above_hull_meV_per_atom": 0, "magnetic_order": "none"}, "notes_on_the_results": {"notes": ["The rest of the states lies in shells that aren't named, such as most elements' outer s, or in no orbital, as between the atoms. At the conduction-band bottom it is so large that the named shells are a poor description."]}, "run_times": {"this_property": ["Our DFT code, r²SCAN single point with density of states (36 atoms, 54 k-points, 504-point k-mesh for the density of states): 52 s on 16 vCPUs (AMD EPYC)."]}}